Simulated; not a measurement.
{"formula": "La3Mg3Ir", "space_group": "Fd-3m", "property": "Bader charges", "method": {"name": "r²SCAN, with Bader's analysis of the density", "program": "our DFT code", "known_error": "In our tests on over 100 crystals, our DFT code's and VASP's mean charges of an element differed by 0.01 e in the median, and by about 0.3 e at most, in perchlorates, where our DFT code's match a calculation with all the electrons."}, "notes": ["Sites are numbered by element in the order of the structure's list, and are given only where an element's atoms differ by 0.05 e or more.", "A Bader charge is not an oxidation state: in a salt it's usually smaller, and in an alloy it also counts how the atoms share the space.", "Our own script averages the atoms' charges, and gives any maximum of the density on a bond between two like atoms of a non-metal or metalloid to those atoms.", "Electrons between the atoms, as in an electride, count as an atom's unless the density has a maximum there.", "The values leave out spin–orbit coupling."], "structure": {"origin_choice": 2, "cell": {"a": 15.001}, "sites": [["La", "48f", 0.426, 0.125, 0.125], ["Mg", "16c", 0, 0, 0], ["Mg", "32e", 0.2, 0.2, 0.2], ["Ir", "16d", 0.5, 0.5, 0.5]], "relaxed_in": "r²SCAN", "starting_structure": "a guess, made by putting other elements into another crystal's structure, and relaxing or resizing it with learned potentials"}, "values": {"mean_charges_e": {"La": 1.15, "Mg": -0.44, "Ir": -2.13}, "charges_of_unlike_sites_e": {"Mg1": -0.4, "Mg2": -0.47}, "mean_basin_volumes_Å3": {"La": 28.5, "Mg": 29.9, "Ir": 35.8}}, "ground_state": {"method": "r²SCAN", "program": "our DFT code", "energy_above_hull_meV_per_atom": 0, "magnetic_order": "none"}, "run_times": {"this_property": ["Our DFT code, r²SCAN single point with Bader charges (28 atoms, 5×5×5 k-mesh): 16 s on 16 vCPUs (AMD EPYC)."]}}